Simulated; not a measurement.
{"formula": "Mg4RhCu", "space_group": "I422", "property": "plasma frequency and Fermi velocity", "method": {"name": "r²SCAN", "program": "The DFT code and BoltzTraP2 26.3.1", "known_error": "In our tests on 28 metals, its plasma frequencies missed the measured ones by 13% in the median and were mostly too high, most of all in the magnets Fe and FeSn, at 1.7 and 2.6 times the measured."}, "notes": ["BoltzTraP2 interpolated the bands from 8808 irreducible k-points. The sums over the Fermi surface are at 300 K, without spin–orbit coupling. The plasma frequency is Drude's, unscreened. All electrons are taken to have one mean free path λ, which isn't calculated. Correlations that make electrons heavier are left out."], "values": {"plasma_frequency_eV": 3.24, "rms_fermi_velocity_1e5_m_per_s": 5.86, "resistivity_times_mean_free_path_1e-16_ohm_m2": 29.3, "lowest_plasma_frequency_eV": 2.72, "highest_plasma_frequency_eV": 3.46, "resistivity_times_mean_free_path_along_best_axis_1e-16_ohm_m2": 25.7, "resistivity_times_mean_free_path_along_worst_axis_1e-16_ohm_m2": 40.7}, "structure": {"cell": {"a": 6.31, "c": 5.401}, "sites": [["Mg", "8j", 0.1757, 0.6757, 0.25], ["Rh", "2a", 0, 0, 0], ["Cu", "2b", 0, 0, 0.5]], "relaxed_in": "r²SCAN", "starting_structure": "a guess, made by putting other elements into another crystal's structure, and relaxing or resizing it with learned potentials"}, "ground_state": {"method": "r²SCAN", "program": "dft", "energy_above_hull_meV_per_atom": 0, "magnetic_order": "none"}, "notes_on_the_results": {"notes": ["The plasma frequency is 3.46 eV in the ab plane and 2.72 along c, with a root mean square of 3.24. On their own k-mesh, these sums have 0.21 states per eV and atom at the Fermi level.", "The resistivity times λ is 25.7 × 10⁻¹⁶ Ω m² in the ab plane and 40.7 along c, with a harmonic mean of 29.3."]}, "run_times": {"this_property": ["r²SCAN single point with band energies, 2 runs (6 atoms, 8×8×8 k-mesh): 22 s (bands at 75 k-points) and 23 s (bands at 180 k-points) on 4 vCPUs (AMD EPYC).", "r²SCAN single point with band energies, 13 runs (6 atoms, 8×8×8 k-mesh): from 11 s (bands at 320 k-points) to 49 s (bands at 2,202 k-points) on 16 vCPUs (AMD EPYC), summing to 4.8 min.", "BoltzTraP2, band interpolation and Boltzmann transport, 4 runs (6 atoms): from 7 s (4 bands, 75 irreducible k-points) to 16 s (5 bands, 1,183 irreducible k-points) on 4 vCPUs (Intel Xeon), summing to 41 s.", "BoltzTraP2, band interpolation and Boltzmann transport, 2 runs (6 atoms, 5 bands): 73 s (3,349 irreducible k-points) and 6.2 min (8,808 irreducible k-points) on 32 vCPUs.", "Together these used 5.3 vCPU-hours."]}}